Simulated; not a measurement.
{"material": "P-6m2 MoC(11-20) on P2₁ HfZrO₄(10-2) [ferroelectric hafnia (210)]", "family": "metals on semiconductors and insulators", "design": {"substrate": "HfZrO4 P2_1", "film": "MoC", "fit": 1}, "method": "One abrupt interface between two stoichiometric slabs in vacuum, at 0 K, with the film strained to the substrate. Indices are on the axes of each space group's standard setting. Each crystal was relaxed beforehand in r²SCAN+rVV10 in VASP. The learned potential PET-MAD ranked its faces and endings, and with D3 chose the arrangement, and but for magnetic metals and some other magnets set the film's thinning and inner displacements and each slab's far face, which DFT holds as they are. r²SCAN+rVV10 in our DFT code (PAW, 480 eV, dipole correction) relaxed up to 6 Å on each side of the interface, and the same atoms of each slab alone, for up to three pairs of endings. The values are those of the pair with the highest work of separation less the cost of its two cuts, which is the potential's less what the bare slabs gain in DFT. Band edges are those of the unstrained bulk crystals in HSE06, plus any spin–orbit shift from r²SCAN in VASP, lined up by the atoms' potentials in each slab's middle, and followed to the interface along any field there.", "check_against_measurements": {"summary": "The barriers were compared with published measurements on 249 pairs, whatever face was measured and with a pair's two barriers related by its measured gap, and were 0.45 eV off for electrons and 0.53 for holes (root mean square), with the largest misses on wide gaps. Their differences between two substrates under one metal beat predicting none, though for electrons only narrowly without the gaps of over 5 eV, but those between two metals on one substrate didn't: they were 0.44 eV off against 0.38, though 70% of those measured at 0.2 eV or more had the right sign. The works were compared with those of 62 pairs, mostly from liquid drops on ceramics or glass and then raised by 28% (the median by which the solid metals' calculated surface energies exceed their liquids' measured surface tensions), and were 0.76 J/m² too high on average, most of all on nitrides, SiC and diamond, and their differences were worse than predicting none (1.04 against 0.54 J/m²). The dipole is unchecked. Where two metals' barriers were calculated to differ by 0.65 eV or more, the measured difference was typically a third of that, so a ranking of metals is the calculation's, and may not hold in real contacts. The 25 electron barriers that were calculated at 0.6 eV or less, with 1.5 eV or more for holes, were 0.5 eV too low on average. About a fifth of the library was added after this comparison: most of its magnets, ordered alloys and semimetals, every crystal of over 24 atoms, and those with Pr, Nd or a noble gas. Eleven electron barriers with those metals, seven of them Cr's, were then 0.77 eV off, or 0.43 without Cr on BN, which was 2.2 eV too low. Three more were stopped unfinished.", "properties": {"electron barrier": {"bar": "missed, with an error in a change of substrate of 0.63 eV, against a bar of 0.40 and 1.31 for predicting no change", "least_change_taken_as_resolved": "0.65 eV"}, "hole barrier": {"bar": "missed, with an error in a change of substrate of 0.80 eV, against a bar of 0.40 and 1.71 for predicting no change", "least_change_taken_as_resolved": "0.8 eV"}}, "failed": {"a barrier's change between two metals on one substrate": "an error of 0.44 eV, against a bar of 0.40 and 0.38 for predicting no change", "work of separation": "an error in a change of 1.04 J/m², against a bar of 0.45 and 0.54 for predicting no change"}}, "known_limit": "Against measurements of liquid metals on crystals with a gap, this method's works of separation did worse than predicting no change. They are those of ideal, clean faces, and can be many times the measured ones, above all on diamond, SiC and nitrides.", "warnings": ["HfZrO₄ is a small ordered cell, which stands for a crystal whose mixed atoms are usually disordered. Its gap and band edges may differ from a random one's by a few tenths of an eV.", "Nothing tests how far the two crystals would react in time, or whether this interface could be grown. Other faces, endings or oxygen contents can give very different values."], "substrate": {"formula": "HfZrO4", "space_group": "P2_1", "lattice_lengths_A": [5.039, 5.06, 5.247], "face": "(10-2)", "cells_in_the_ending": 1, "outer_planes_before_relaxing": "HfO, ZrO at 0.3 Å, O₃ at 0.7 Å, O₂ at 1.1 Å", "on_the_relaxed_bare_face": "each element's outermost atom lies at a depth of 0.0 Å for O, 0.7 Å for Zr and 0.9 Å for Hf", "hse06_gap_eV": 5.72, "r2scan_rvv10_gap_without_spin_orbit_coupling_eV": 4.6, "spin_orbit_coupling_included": true, "bare_ionisation_energy_eV": 7.68, "bare_electron_affinity_eV": 1.96}, "film": {"formula": "MoC", "space_group": "P-6m2", "lattice_lengths_A": [2.909, 2.909, 2.82], "face": "(11-20)", "cells_in_the_ending": 1, "outer_planes_before_relaxing": "MoC, MoC at 1.5 Å, MoC at 2.9 Å", "on_the_relaxed_bare_face": "each element's outermost atom lies at a depth of 0.0 Å for Mo and 0.1 Å for C", "note": "The lattice lengths are the unstrained crystal's, and the bare levels the strained film's.", "bare_work_function_eV": 4.31}, "fit": "4 cells of MoC(11-20) on 1 of HfZrO₄(10-2), with [1-100] along [010], in 57.5 Å² and 160 atoms; the film is strained by +0.7% and +0.4% in the plane and −0.4% along its normal", "values": {"electron_barrier_eV": 1.8, "hole_barrier_eV": 3.92, "work_of_separation_J_per_m2": 2.07, "shortest_distance_across_A": 1.99, "interface_dipole_eV": 0.56}, "standard_errors": {}, "definitions": {"electron_barrier_eV": "The substrate's conduction edge less the Fermi level.", "hole_barrier_eV": "The Fermi level less the substrate's valence edge.", "work_of_separation_J_per_m2": "The energy to part the interface into two relaxed slabs, with the film still strained.", "shortest_distance_across_A": "The shortest distance between an atom of the substrate and one of the film.", "interface_dipole_eV": "How far joining raises the film's levels against the substrate's, from where a common vacuum level puts them."}, "search": ["the learned potential PET-MAD, with D3's dispersion, relaxed 32 placings, and has a work of separation of 2.36 J/m² for this one", "HfZrO₄ ends, before relaxing and in one cell of its face, in HfO, ZrO at 0.3 Å, O₃ at 0.7 Å, O₂ at 1.1 Å", "MoC ends, before relaxing and in one cell of its face, in MoC, MoC at 1.5 Å, MoC at 2.9 Å", "HfZrO₄'s indices are on its ordered cell's axes, and its (10-2) is the (210) face of its parent ferroelectric hafnia"], "other_endings": [], "bonding": "shortest distance across 1.99 Å (Mo–O, the film's atom first); contacts within 1.17 times their covalent radii and 0.7 Å of both atoms' shortest: Mo–O 7.0 per nm² at 1.99–2.26 Å, C–Zr 1.7 per nm² at 2.42 Å, C–Hf 1.7 per nm² at 2.53 Å", "structure": {"cell_A": [[5.06, 0.0, 0.0], [0.0, 11.362, 0.0], [0.0, 0.0, 43.2]], "symbols": "Hf O Zr O O O O O O Zr O Hf Hf O Zr O O O O O O Zr O Hf Hf O Zr O O O O O O Zr O Hf Hf O Zr O O O O O O Zr O Hf Hf O Zr O O O O O O Zr O Hf Hf O Zr O O O O O O Zr O Hf Hf O Zr O O O O O O Zr O Hf Hf O Zr O O O O O O Zr O Hf Mo C Mo C Mo C Mo C Mo C Mo C Mo C Mo C Mo C Mo C Mo C Mo C Mo C Mo C Mo C Mo C Mo C Mo C Mo C Mo C Mo C Mo C Mo C Mo C Mo C Mo C Mo C Mo C Mo C Mo C Mo C Mo C", "substrate_atoms": 96, "positions_from_the_learned_potential_A": [[0.44, 0.66, 7.6], [1.59, 10.68, 6.78], [2.37, 6.41, 7.41], [1.37, 4.87, 6.74], [1.16, 8.02, 7.56], [3.64, 8.15, 7.73], [1.6, 2.28, 7.73], [4.15, 2.33, 7.81], [4.14, 5.68, 8.13], [0.26, 3.96, 8.16], [4.07, 10.92, 8.47], [2.39, 9.62, 8.29], [4.94, 7.5, 9.15], [1.58, 6.12, 9.24], [2.73, 2.02, 9.42], [1.51, 0.15, 9.29], [1.37, 3.62, 9.87], [3.89, 3.71, 10.07], [1.19, 8.99, 9.97], [3.7, 9.06, 10.17], [4.38, 1.26, 10.49], [4.96, 10.68, 10.52], [4.27, 6.4, 10.78], [2.57, 5.19, 10.82], [0.07, 2.92, 11.58], [1.86, 1.8, 11.52], [2.49, 8.79, 11.86], [1.8, 6.89, 11.86], [1.25, 10.52, 12.18], [3.78, 10.61, 12.33], [1.25, 4.48, 12.35], [3.78, 4.56, 12.49], [4.36, 8.2, 12.78], [5.04, 6.28, 12.81], [4.34, 1.87, 13.11], [2.52, 0.74, 13.11], [5.05, 9.88, 13.89], [1.8, 8.74, 13.89], [2.51, 4.34, 14.19], [1.83, 2.42, 14.22], [1.25, 6.05, 14.51], [3.78, 6.14, 14.66], [1.25, 0.01, 14.67], [3.78, 0.09, 14.82], [4.36, 3.73, 15.11], [5.04, 1.81, 15.14], [4.34, 8.77, 15.44], [2.52, 7.63, 15.44], [5.05, 5.41, 16.22], [1.8, 4.27, 16.22], [2.51, 11.23, 16.52], [1.83, 9.31, 16.55], [1.25, 1.58, 16.84], [3.78, 1.67, 16.98], [1.25, 6.9, 17.0], [3.78, 6.98, 17.15], [4.36, 10.62, 17.44], [5.04, 8.7, 17.47], [4.34, 4.3, 17.76], [2.52, 3.16, 17.77], [5.05, 0.94, 18.55], [1.8, 11.16, 18.55], [2.51, 6.76, 18.85], [1.83, 4.84, 18.88], [1.25, 8.47, 19.16], [3.78, 8.56, 19.31], [1.25, 2.43, 19.33], [3.79, 2.54, 19.54], [4.32, 6.14, 19.83], [5.05, 4.26, 19.77], [4.3, 11.22, 20.13], [2.53, 10.07, 20.07], [0.02, 7.85, 20.91], [1.8, 6.69, 20.89], [2.43, 2.33, 21.12], [1.7, 0.42, 21.09], [1.21, 4.0, 21.44], [3.74, 4.04, 21.78], [1.32, 9.32, 21.62], [3.85, 9.47, 21.92], [3.88, 1.42, 22.41], [0.09, 11.14, 22.16], [4.4, 6.73, 22.47], [2.63, 5.72, 22.4], [0.0, 3.56, 23.27], [1.38, 2.1, 23.09], [2.67, 9.21, 23.57], [1.89, 7.37, 23.54], [1.42, 10.81, 23.71], [3.91, 10.81, 24.39], [1.4, 4.89, 23.82], [4.03, 5.05, 24.53], [4.25, 8.19, 24.69], [0.44, 6.55, 24.71], [4.14, 2.43, 24.72], [2.66, 1.05, 24.19], [0.98, 7.98, 36.47], [4.6, 9.39, 36.36], [3.6, 7.98, 35.13], [1.93, 9.39, 35.13], [1.05, 7.98, 33.67], [4.42, 9.39, 33.67], [3.58, 7.98, 32.24], [1.9, 9.4, 32.23], [1.05, 7.98, 30.76], [4.43, 9.4, 30.78], [3.57, 7.98, 29.34], [1.9, 9.4, 29.3], [1.05, 7.97, 27.84], [4.43, 9.39, 27.86], [3.5, 7.98, 26.52], [2.04, 9.4, 26.51], [0.98, 10.82, 36.47], [4.6, 0.87, 36.36], [3.6, 10.82, 35.13], [1.93, 0.87, 35.13], [1.05, 10.82, 33.67], [4.42, 0.87, 33.67], [3.58, 10.82, 32.24], [1.9, 0.88, 32.23], [1.05, 10.82, 30.76], [4.44, 0.86, 30.79], [3.59, 10.81, 29.34], [1.9, 0.85, 29.31], [1.1, 10.82, 27.82], [4.45, 0.85, 27.87], [3.57, 10.81, 26.49], [2.07, 0.89, 26.48], [0.98, 2.3, 36.47], [4.6, 3.71, 36.36], [3.6, 2.3, 35.13], [1.93, 3.71, 35.13], [1.05, 2.3, 33.67], [4.42, 3.71, 33.67], [3.58, 2.3, 32.24], [1.9, 3.72, 32.23], [1.05, 2.29, 30.77], [4.43, 3.72, 30.79], [3.59, 2.29, 29.38], [1.89, 3.72, 29.36], [1.1, 2.29, 27.88], [4.44, 3.75, 27.91], [3.57, 2.33, 26.6], [2.06, 3.71, 26.69], [0.98, 5.14, 36.47], [4.6, 6.55, 36.36], [3.6, 5.14, 35.13], [1.93, 6.55, 35.13], [1.05, 5.14, 33.67], [4.42, 6.55, 33.67], [3.58, 5.14, 32.24], [1.9, 6.56, 32.23], [1.04, 5.14, 30.77], [4.42, 6.56, 30.78], [3.57, 5.14, 29.35], [1.87, 6.56, 29.32], [1.04, 5.15, 27.87], [4.38, 6.55, 27.87], [3.45, 5.13, 26.47], [1.93, 6.55, 26.51]], "relaxed_positions_A": [[0.44, 0.66, 7.6], [1.59, 10.68, 6.78], [2.37, 6.41, 7.41], [1.37, 4.87, 6.74], [1.16, 8.02, 7.56], [3.64, 8.15, 7.73], [1.6, 2.28, 7.73], [4.15, 2.33, 7.81], [4.14, 5.68, 8.13], [0.26, 3.96, 8.16], [4.07, 10.92, 8.47], [2.39, 9.62, 8.29], [4.94, 7.5, 9.15], [1.58, 6.12, 9.24], [2.73, 2.02, 9.42], [1.51, 0.15, 9.29], [1.37, 3.62, 9.87], [3.89, 3.71, 10.07], [1.19, 8.99, 9.97], [3.7, 9.06, 10.17], [4.38, 1.26, 10.49], [4.96, 10.68, 10.52], [4.27, 6.4, 10.78], [2.57, 5.19, 10.82], [0.07, 2.92, 11.58], [1.86, 1.8, 11.52], [2.49, 8.79, 11.86], [1.8, 6.89, 11.86], [1.25, 10.52, 12.18], [3.78, 10.61, 12.33], [1.25, 4.48, 12.35], [3.78, 4.56, 12.49], [4.36, 8.2, 12.78], [5.04, 6.28, 12.81], [4.34, 1.87, 13.11], [2.52, 0.74, 13.11], [5.05, 9.88, 13.89], [1.8, 8.74, 13.89], [2.51, 4.34, 14.19], [1.83, 2.42, 14.22], [1.25, 6.05, 14.51], [3.78, 6.14, 14.66], [1.25, 0.01, 14.67], [3.78, 0.09, 14.82], [4.36, 3.73, 15.11], [5.04, 1.81, 15.14], [4.34, 8.77, 15.44], [2.52, 7.63, 15.44], [5.05, 5.41, 16.22], [1.8, 4.27, 16.22], [2.51, 11.23, 16.52], [1.83, 9.31, 16.55], [1.25, 1.58, 16.84], [3.78, 1.67, 16.98], [1.25, 6.9, 17.0], [3.78, 6.98, 17.15], [4.36, 10.62, 17.44], [5.04, 8.7, 17.47], [4.34, 4.3, 17.76], [2.52, 3.16, 17.77], [5.05, 0.94, 18.55], [1.8, 11.16, 18.55], [2.51, 6.76, 18.85], [1.83, 4.84, 18.88], [1.25, 8.47, 19.16], [3.78, 8.56, 19.31], [1.25, 2.43, 19.33], [3.79, 2.54, 19.52], [4.35, 6.15, 19.79], [5.04, 4.26, 19.8], [4.32, 11.23, 20.12], [2.54, 10.08, 20.09], [0.03, 7.84, 20.91], [1.83, 6.7, 20.89], [2.43, 2.34, 21.13], [1.72, 0.41, 21.1], [1.21, 4.01, 21.44], [3.74, 4.05, 21.75], [1.31, 9.32, 21.63], [3.86, 9.46, 21.89], [3.91, 1.45, 22.37], [0.1, 11.12, 22.21], [4.43, 6.73, 22.45], [2.64, 5.72, 22.45], [-0.0, 3.56, 23.27], [1.4, 2.1, 23.05], [2.71, 9.2, 23.59], [1.91, 7.37, 23.55], [1.46, 10.82, 23.73], [3.96, 10.83, 24.27], [1.4, 4.88, 23.82], [4.0, 5.05, 24.44], [4.26, 8.23, 24.69], [0.4, 6.54, 24.7], [4.2, 2.4, 24.72], [2.71, 1.06, 24.12], [0.96, 7.95, 36.48], [4.58, 9.36, 36.38], [3.58, 7.95, 35.15], [1.91, 9.36, 35.15], [1.03, 7.95, 33.69], [4.4, 9.36, 33.69], [3.56, 7.95, 32.26], [1.88, 9.36, 32.25], [1.03, 7.95, 30.79], [4.41, 9.37, 30.81], [3.56, 7.94, 29.37], [1.88, 9.36, 29.34], [1.03, 7.95, 27.88], [4.41, 9.36, 27.89], [3.53, 7.92, 26.53], [2.06, 9.4, 26.56], [0.96, 10.79, 36.48], [4.58, 0.84, 36.38], [3.58, 10.79, 35.15], [1.91, 0.84, 35.15], [1.03, 10.79, 33.69], [4.4, 0.84, 33.69], [3.56, 10.79, 32.26], [1.88, 0.84, 32.25], [1.03, 10.78, 30.79], [4.42, 0.84, 30.82], [3.57, 10.78, 29.36], [1.89, 0.84, 29.35], [1.08, 10.79, 27.87], [4.43, 0.83, 27.93], [3.58, 10.77, 26.5], [2.11, 0.86, 26.57], [0.96, 2.27, 36.48], [4.58, 3.68, 36.38], [3.58, 2.26, 35.15], [1.91, 3.68, 35.15], [1.03, 2.27, 33.69], [4.4, 3.68, 33.69], [3.56, 2.27, 32.26], [1.88, 3.68, 32.25], [1.03, 2.26, 30.81], [4.41, 3.69, 30.82], [3.56, 2.26, 29.39], [1.87, 3.69, 29.36], [1.06, 2.26, 27.92], [4.4, 3.71, 27.93], [3.56, 2.28, 26.6], [2.03, 3.65, 26.68], [0.96, 5.11, 36.48], [4.58, 6.52, 36.38], [3.58, 5.11, 35.15], [1.91, 6.52, 35.15], [1.03, 5.11, 33.69], [4.4, 6.52, 33.69], [3.56, 5.11, 32.26], [1.88, 6.52, 32.25], [1.03, 5.11, 30.8], [4.41, 6.53, 30.82], [3.55, 5.11, 29.38], [1.87, 6.53, 29.35], [1.02, 5.1, 27.89], [4.37, 6.51, 27.92], [3.47, 5.13, 26.48], [1.96, 6.53, 26.55]], "largest_force_eV_per_A": 0.067}, "run_times": ["structure search with the learned potential PET-MAD and D3 (160 atoms): 375 s on 16 vCPUs (AMD EPYC).", "r²SCAN+rVV10 potentials and edges of a bulk crystal in our DFT code (12 atoms): 9 s on 16 vCPUs (AMD EPYC).", "HSE06 band edges of a bulk crystal in our DFT code (12 atoms): 15 s on 16 vCPUs (Intel Xeon).", "r²SCAN+rVV10 relaxation of a slab in our DFT code, 3 runs (64 to 160 atoms): 81 to 837 s each on 16 vCPUs (AMD EPYC, Intel Xeon).", "r²SCAN+rVV10 single point of a slab in our DFT code, 3 runs (64 to 160 atoms): 110 to 455 s each on 16 vCPUs (AMD EPYC)."]}